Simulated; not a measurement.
{"material": "P4/mmm FePt(001) on Fm-3m CrN(100)", "family": "metals on semiconductors and insulators", "design": {"substrate": "CrN", "film": "FePt", "fit": 1}, "method": "One abrupt interface between two stoichiometric slabs in vacuum, at 0 K, with the film strained to the substrate. Indices are on the axes of each space group's standard setting. Each crystal was relaxed beforehand in r²SCAN+rVV10 in VASP. The learned potential PET-MAD ranked its faces and endings, and with D3 chose the arrangement, and but for magnetic metals and some other magnets set the film's thinning and inner displacements and each slab's far face, which DFT holds as they are. r²SCAN+rVV10 in our DFT code (PAW, 480 eV, dipole correction) relaxed up to 6 Å on each side of the interface, and the same atoms of each slab alone, for up to three pairs of endings. The values are those of the pair with the highest work of separation less the cost of its two cuts, which is the potential's less what the bare slabs gain in DFT. Band edges are those of the unstrained bulk crystals in HSE06, plus any spin–orbit shift from r²SCAN in VASP, lined up by the atoms' potentials in each slab's middle, and followed to the interface along any field there.", "check_against_measurements": {"summary": "The barriers were compared with published measurements on 249 pairs, whatever face was measured and with a pair's two barriers related by its measured gap, and were 0.45 eV off for electrons and 0.53 for holes (root mean square), with the largest misses on wide gaps. Their differences between two substrates under one metal beat predicting none, though for electrons only narrowly without the gaps of over 5 eV, but those between two metals on one substrate didn't: they were 0.44 eV off against 0.38, though 70% of those measured at 0.2 eV or more had the right sign. The works were compared with those of 62 pairs, mostly from liquid drops on ceramics or glass and then raised by 28% (the median by which the solid metals' calculated surface energies exceed their liquids' measured surface tensions), and were 0.76 J/m² too high on average, most of all on nitrides, SiC and diamond, and their differences were worse than predicting none (1.04 against 0.54 J/m²). The dipole is unchecked. Where two metals' barriers were calculated to differ by 0.65 eV or more, the measured difference was typically a third of that, so a ranking of metals is the calculation's, and may not hold in real contacts. The 25 electron barriers that were calculated at 0.6 eV or less, with 1.5 eV or more for holes, were 0.5 eV too low on average. About a fifth of the library was added after this comparison: most of its magnets, ordered alloys and semimetals, every crystal of over 24 atoms, and those with Pr, Nd or a noble gas. Eleven electron barriers with those metals, seven of them Cr's, were then 0.77 eV off, or 0.43 without Cr on BN, which was 2.2 eV too low. Three more were stopped unfinished.", "properties": {"electron barrier": {"bar": "missed, with an error in a change of substrate of 0.63 eV, against a bar of 0.40 and 1.31 for predicting no change", "least_change_taken_as_resolved": "0.65 eV"}, "hole barrier": {"bar": "missed, with an error in a change of substrate of 0.80 eV, against a bar of 0.40 and 1.71 for predicting no change", "least_change_taken_as_resolved": "0.8 eV"}}, "failed": {"a barrier's change between two metals on one substrate": "an error of 0.44 eV, against a bar of 0.40 and 0.38 for predicting no change", "work of separation": "an error in a change of 1.04 J/m², against a bar of 0.45 and 0.54 for predicting no change"}}, "known_limit": "Against measurements of liquid metals on crystals with a gap, this method's works of separation did worse than predicting no change. They are those of ideal, clean faces, and can be many times the measured ones, above all on diamond, SiC and nitrides. Our DFT code often warns that a k-mesh, which is shifted off Γ, lacks the crystal's symmetry. For 107 bulk crystals with that warning, the HSE06 gaps were within 0.1 eV of VASP's. Its effect on the slabs is untested.", "warnings": ["Real CrN has another antiferromagnetic order than this one.", "HSE06 can miss a magnet's gap by over 1 eV. It makes those of iron(III)'s and chromium(III)'s oxides too wide, and those of manganese(II)'s compounds too narrow.", "Only one relative direction of the two magnets' spins was tried.", "Nothing tests how far the two crystals would react in time, or whether this interface could be grown. Other faces, endings or oxygen contents can give very different values."], "caution": "Some of these results are doubtful; see the notes after them.", "substrate": {"formula": "CrN", "space_group": "Fm-3m", "lattice_lengths_A": [4.15, 4.15, 4.15], "face": "(100)", "cells_in_the_ending": 1, "outer_planes_before_relaxing": "Cr₂N₂, Cr₂N₂ at 2.1 Å", "on_the_relaxed_bare_face": "each element's outermost atom lies at a depth of 0.0 Å for N and 0.1 Å for Cr", "space_group_note": "The group is that without the spins. The cell was relaxed in a magnetic order of lower symmetry.", "hse06_gap_eV": 1.62, "r2scan_rvv10_gap_without_spin_orbit_coupling_eV": 0.29, "spin_orbit_coupling_included": false, "bare_ionisation_energy_eV": 4.95, "bare_electron_affinity_eV": 3.33}, "film": {"formula": "FePt", "space_group": "P4/mmm", "lattice_lengths_A": [2.727, 2.727, 3.709], "face": "(001)", "cells_in_the_ending": 1, "outer_planes_before_relaxing": "Fe, Pt at 1.9 Å", "on_the_relaxed_bare_face": "each element's outermost atom lies at a depth of 0.0 Å for Fe and 1.8 Å for Pt", "note": "The lattice lengths are the unstrained crystal's, and the bare levels the strained film's.", "bare_work_function_eV": 4.56}, "fit": "9 cells of FePt(001) on 4 of CrN(100), with [010] along [001], in 68.8 Å² and 248 atoms; the film is strained by +3.2% and −0.3% in the plane and −1.6% along its normal", "values": {"electron_barrier_eV": 0.38, "hole_barrier_eV": 1.24, "work_of_separation_J_per_m2": 2.7, "shortest_distance_across_A": 1.98, "interface_dipole_eV": 0.85}, "standard_errors": {"electron_barrier_eV": 0.2, "hole_barrier_eV": 0.2, "interface_dipole_eV": 0.2}, "definitions": {"electron_barrier_eV": "The substrate's conduction edge less the Fermi level.", "hole_barrier_eV": "The Fermi level less the substrate's valence edge.", "work_of_separation_J_per_m2": "The energy to part the interface into two relaxed slabs, with the film still strained.", "shortest_distance_across_A": "The shortest distance between an atom of the substrate and one of the film.", "interface_dipole_eV": "How far joining raises the film's levels against the substrate's, from where a common vacuum level puts them.", "standard_errors": "Rough allowances for tied endings, a field in a slab, charge in r²SCAN's bands or a semimetal's gap on the k-mesh. They aren't statistical, and leave out the method's own error."}, "search": ["the learned potential PET-MAD, with D3's dispersion, relaxed 32 placings of 2 pairs of endings, and has a work of separation of 2.45 J/m² for this one", "CrN ends, before relaxing and in one cell of its face, in Cr₂N₂, Cr₂N₂ at 2.1 Å", "FePt ends, before relaxing and in one cell of its face, in Fe, Pt at 1.9 Å", "the potential has no spin, and was given Al in place of Cr and Cr in place of Fe", "in the search, magnetic CrN kept its bulk's structure throughout", "in the search, ferromagnetic FePt kept its bulk's structure throughout"], "other_endings": ["in the same DFT with FePt ending in Pt, Fe at 1.9 Å, which ranks 0.48 J/m² behind: electron barrier 0.66 eV, hole barrier 0.96 eV, dipole +1.32 eV and work of separation 2.15 J/m², with a bare work function of 5.31 eV for FePt and Pt–N nearest across (its joined cell's furthest atom, of Pt, moved 0.32 Å; less sure, for an unsettled relaxation)"], "bonding": "shortest distance across 1.98 Å (Fe–N, the film's atom first); contacts within 1.17 times their covalent radii and 0.7 Å of both atoms' shortest: Fe–N 5.8 per nm² at 1.98–2.03 Å, Fe–Cr 16.0 per nm² at 2.41–2.85 Å", "magnetism": ["bulk CrN is antiferromagnetic, with 2.8 µB on Cr, which came lowest from 3 collinear starts in VASP's r²SCAN before it was relaxed, by 23 meV for each magnetic atom; longer and non-collinear orders weren't tried, and the real crystal's may differ", "in our DFT code's spheres, which differ from VASP's, its magnetic atoms nearest the interface have 2.2 to 2.4 µB on Cr, against 2.3 µB on Cr at the bare face; inside the slab they have 2.4 µB on Cr", "CrN's cells are counted as magnetic ones, and its slab's moments needn't cancel", "with spins started as in the bulk, the joined cell has 131.7 µB, and its parts 132.1"], "moments_of_the_structures_atoms_bohr_magnetons": [2.42, -0.0, -2.41, 0.0, 2.35, 0.04, -2.35, -0.04, 2.36, -0.0, -2.36, 0.0, 2.36, -0.0, -2.36, 0.0, 2.36, 0.0, -2.36, -0.0, 2.36, 0.0, -2.36, -0.0, 2.36, -0.0, -2.36, -0.0, 2.36, -0.0, -2.35, 0.0, 2.34, -0.0, -2.34, 0.0, 2.36, -0.01, -2.3, -0.01, 2.18, 0.04, -2.42, 0.05, 2.42, -0.0, -2.41, 0.0, 2.35, 0.04, -2.35, -0.04, 2.36, -0.0, -2.36, 0.0, 2.36, -0.0, -2.36, 0.0, 2.36, 0.0, -2.36, -0.0, 2.36, 0.0, -2.36, -0.0, 2.36, -0.0, -2.36, -0.0, 2.37, -0.0, -2.35, -0.0, 2.35, -0.0, -2.34, 0.0, 2.36, -0.0, -2.29, -0.0, 2.35, 0.04, -2.3, 0.05, 2.42, -0.0, -2.41, 0.0, 2.35, 0.04, -2.35, -0.04, 2.36, -0.0, -2.36, 0.0, 2.36, -0.0, -2.36, 0.0, 2.36, 0.0, -2.36, -0.0, 2.36, 0.0, -2.36, -0.0, 2.36, 0.0, -2.36, -0.0, 2.35, 0.0, -2.35, -0.0, 2.35, -0.0, -2.35, 0.0, 2.36, -0.01, -2.31, 0.0, 2.32, 0.06, -2.37, 0.06, 2.42, -0.0, -2.42, 0.0, 2.35, 0.04, -2.35, -0.04, 2.36, -0.0, -2.36, 0.0, 2.36, -0.0, -2.36, 0.0, 2.36, 0.0, -2.36, -0.0, 2.36, 0.0, -2.36, -0.0, 2.36, 0.0, -2.36, -0.0, 2.35, -0.0, -2.35, 0.0, 2.34, -0.0, -2.34, 0.0, 2.36, -0.01, -2.3, -0.01, 2.18, 0.06, -2.32, 0.07, 0.34, 3.39, 0.47, 3.33, 0.47, 3.28, 0.46, 3.15, 0.35, 3.39, 0.46, 3.33, 0.48, 3.28, 0.44, 3.1, 0.35, 3.4, 0.46, 3.32, 0.49, 3.29, 0.45, 2.98, 0.35, 3.39, 0.46, 3.32, 0.49, 3.27, 0.44, 3.15, 0.35, 3.39, 0.46, 3.33, 0.46, 3.32, 0.49, 3.15, 0.35, 3.39, 0.46, 3.33, 0.47, 3.32, 0.47, 3.02, 0.35, 3.39, 0.46, 3.32, 0.49, 3.29, 0.45, 2.94, 0.35, 3.39, 0.47, 3.33, 0.47, 3.31, 0.47, 2.96, 0.34, 3.39, 0.47, 3.33, 0.47, 3.39, 0.47, 3.01], "structure": {"cell_A": [[5.971, 5.765, 0.0], [-5.971, 5.765, 0.0], [0.0, 0.0, 50.4]], "symbols": "Cr N Cr N Cr N Cr N Cr N Cr N Cr N Cr N Cr N Cr N Cr N Cr N Cr N Cr N Cr N Cr N Cr N Cr N Cr N Cr N Cr N Cr N Cr N Cr N Cr N Cr N Cr N Cr N Cr N Cr N Cr N Cr N Cr N Cr N Cr N Cr N Cr N Cr N Cr N Cr N Cr N Cr N Cr N Cr N Cr N Cr N Cr N Cr N Cr N Cr N Cr N Cr N Cr N Cr N Cr N Cr N Cr N Cr N Cr N Cr N Cr N Cr N Cr N Cr N Cr N Cr N Cr N Cr N Cr N Cr N Cr N Cr N Cr N Cr N Cr N Cr N Cr N Cr N Cr N Cr N Cr N Cr N Cr N Cr N Cr N Cr N Cr N Cr N Pt Fe Pt Fe Pt Fe Pt Fe Pt Fe Pt Fe Pt Fe Pt Fe Pt Fe Pt Fe Pt Fe Pt Fe Pt Fe Pt Fe Pt Fe Pt Fe Pt Fe Pt Fe Pt Fe Pt Fe Pt Fe Pt Fe Pt Fe Pt Fe Pt Fe Pt Fe Pt Fe Pt Fe Pt Fe Pt Fe Pt Fe Pt Fe Pt Fe Pt Fe Pt Fe Pt Fe", "substrate_atoms": 176, "positions_from_the_learned_potential_A": [[-0.0, 7.6, 7.36], [-1.49, 9.05, 7.36], [-0.0, 10.49, 7.36], [-1.49, 6.16, 7.36], [-1.49, 9.15, 9.43], [-0.0, 10.59, 9.43], [-1.49, 6.27, 9.43], [-0.0, 7.71, 9.43], [-0.0, 10.7, 11.51], [-1.49, 6.37, 11.51], [-0.0, 7.81, 11.51], [-1.49, 9.25, 11.51], [-1.49, 6.48, 13.58], [-0.0, 7.92, 13.58], [-1.49, 9.36, 13.58], [-0.0, 10.8, 13.58], [-0.0, 8.02, 15.65], [-1.49, 9.46, 15.65], [-0.0, 10.9, 15.65], [-1.49, 6.58, 15.65], [-1.49, 9.57, 17.72], [-0.0, 11.01, 17.72], [-1.49, 6.68, 17.72], [-0.0, 8.13, 17.72], [-0.0, 11.11, 19.8], [-1.49, 6.79, 19.8], [-0.0, 8.23, 19.8], [-1.49, 9.67, 19.8], [-1.49, 6.89, 21.87], [0.0, 8.34, 21.87], [-1.49, 9.78, 21.87], [0.0, 11.22, 21.87], [0.0, 8.44, 23.94], [-1.49, 9.88, 23.94], [0.0, 11.32, 23.94], [-1.49, 7.0, 23.94], [-1.49, 9.99, 26.01], [0.0, 11.43, 26.01], [-1.49, 7.1, 26.01], [0.0, 8.54, 26.01], [-2.99, 5.77, 28.09], [-1.49, 7.21, 28.09], [-2.99, 8.65, 28.09], [-1.49, 10.09, 28.09], [-2.99, 7.6, 7.36], [1.49, 3.28, 7.36], [2.99, 4.72, 7.36], [-4.48, 6.16, 7.36], [1.49, 3.38, 9.43], [2.99, 4.83, 9.43], [-4.48, 6.27, 9.43], [-2.99, 7.71, 9.43], [2.99, 4.93, 11.51], [-4.48, 6.37, 11.51], [-2.99, 7.81, 11.51], [1.49, 3.49, 11.51], [-4.48, 6.48, 13.58], [-2.99, 7.92, 13.58], [1.49, 3.59, 13.58], [2.99, 5.03, 13.58], [-2.99, 8.02, 15.65], [1.49, 3.7, 15.65], [2.99, 5.14, 15.65], [-4.48, 6.58, 15.65], [1.49, 3.8, 17.72], [2.99, 5.24, 17.72], [-4.48, 6.68, 17.72], [-2.99, 8.13, 17.72], [2.99, 5.35, 19.8], [-4.48, 6.79, 19.8], [-2.99, 8.23, 19.8], [1.49, 3.91, 19.8], [-4.48, 6.89, 21.87], [-2.99, 8.34, 21.87], [1.49, 4.01, 21.87], [2.99, 5.45, 21.87], [-2.99, 8.44, 23.94], [1.49, 4.12, 23.94], [2.99, 5.56, 23.94], [-4.48, 7.0, 23.94], [1.49, 4.22, 26.01], [2.99, 5.66, 26.01], [-4.48, 7.1, 26.01], [-2.99, 8.54, 26.01], [0.0, 0.0, 28.09], [1.49, 1.44, 28.09], [0.0, 2.88, 28.09], [1.49, 4.32, 28.09], [2.99, 7.6, 7.36], [1.49, 9.05, 7.36], [-2.99, 4.72, 7.36], [1.49, 6.16, 7.36], [1.49, 9.15, 9.43], [-2.99, 4.83, 9.43], [1.49, 6.27, 9.43], [2.99, 7.71, 9.43], [-2.99, 4.93, 11.51], [1.49, 6.37, 11.51], [2.99, 7.81, 11.51], [1.49, 9.25, 11.51], [1.49, 6.48, 13.58], [2.99, 7.92, 13.58], [1.49, 9.36, 13.58], [-2.99, 5.03, 13.58], [2.99, 8.02, 15.65], [1.49, 9.46, 15.65], [-2.99, 5.14, 15.65], [1.49, 6.58, 15.65], [1.49, 9.57, 17.72], [-2.99, 5.24, 17.72], [1.49, 6.68, 17.72], [2.99, 8.13, 17.72], [-2.99, 5.35, 19.8], [1.49, 6.79, 19.8], [2.99, 8.23, 19.8], [1.49, 9.67, 19.8], [1.49, 6.89, 21.87], [2.99, 8.34, 21.87], [1.49, 9.78, 21.87], [-2.99, 5.45, 21.87], [2.99, 8.44, 23.94], [1.49, 9.88, 23.94], [-2.99, 5.56, 23.94], [1.49, 7.0, 23.94], [1.49, 9.99, 26.01], [-2.99, 5.66, 26.01], [1.49, 7.1, 26.01], [2.99, 8.54, 26.01], [0.0, 5.77, 28.09], [1.49, 7.21, 28.09], [0.0, 8.65, 28.09], [-4.48, 4.32, 28.09], [-0.0, 1.84, 7.36], [-1.49, 3.28, 7.36], [-0.0, 4.72, 7.36], [4.48, 6.16, 7.36], [-1.49, 3.38, 9.43], [-0.0, 4.83, 9.43], [4.48, 6.27, 9.43], [-0.0, 1.94, 9.43], [-0.0, 4.93, 11.51], [4.48, 6.37, 11.51], [-0.0, 2.05, 11.51], [-1.49, 3.49, 11.51], [4.48, 6.48, 13.58], [-0.0, 2.15, 13.58], [-1.49, 3.59, 13.58], [-0.0, 5.03, 13.58], [-0.0, 2.26, 15.65], [-1.49, 3.7, 15.65], [-0.0, 5.14, 15.65], [4.48, 6.58, 15.65], [-1.49, 3.8, 17.72], [-0.0, 5.24, 17.72], [4.48, 6.68, 17.72], [-0.0, 2.36, 17.72], [-0.0, 5.35, 19.8], [4.48, 6.79, 19.8], [-0.0, 2.47, 19.8], [-1.49, 3.91, 19.8], [4.48, 6.89, 21.87], [-0.0, 2.57, 21.87], [-1.49, 4.01, 21.87], [-0.0, 5.45, 21.87], [-0.0, 2.67, 23.94], [-1.49, 4.12, 23.94], [-0.0, 5.56, 23.94], [4.48, 7.0, 23.94], [-1.49, 4.22, 26.01], [0.0, 5.66, 26.01], [4.48, 7.1, 26.01], [-0.0, 2.78, 26.01], [2.99, 5.77, 28.09], [4.48, 7.21, 28.09], [-2.99, 2.88, 28.09], [-1.49, 4.32, 28.09], [2.87, 8.56, 43.04], [0.88, 8.56, 41.21], [2.87, 8.56, 39.39], [0.88, 8.56, 37.56], [2.87, 8.56, 35.74], [0.88, 8.56, 33.91], [2.87, 8.56, 32.09], [0.88, 8.56, 30.26], [-1.11, 4.72, 43.04], [-3.1, 4.72, 41.21], [-1.11, 4.72, 39.39], [-3.1, 4.72, 37.56], [-1.11, 4.72, 35.74], [-3.1, 4.72, 33.91], [-1.11, 4.72, 32.09], [-3.1, 4.72, 30.26], [0.88, 6.64, 43.04], [-1.11, 6.64, 41.21], [0.88, 6.64, 39.39], [-1.11, 6.64, 37.56], [0.88, 6.64, 35.74], [-1.11, 6.64, 33.91], [0.88, 6.64, 32.09], [-1.11, 6.64, 30.26], [4.86, 6.64, 43.04], [2.87, 6.64, 41.21], [4.86, 6.64, 39.39], [2.87, 6.64, 37.56], [4.86, 6.64, 35.74], [2.87, 6.64, 33.91], [4.86, 6.64, 32.09], [2.87, 6.64, 30.26], [0.88, 2.8, 43.04], [-1.11, 2.8, 41.21], [0.88, 2.8, 39.39], [-1.11, 2.8, 37.56], [0.88, 2.8, 35.74], [-1.11, 2.8, 33.91], [0.88, 2.8, 32.09], [-1.11, 2.8, 30.26], [2.87, 4.72, 43.04], [0.88, 4.72, 41.21], [2.87, 4.72, 39.39], [0.88, 4.72, 37.56], [2.87, 4.72, 35.74], [0.88, 4.72, 33.91], [2.87, 4.72, 32.09], [0.88, 4.72, 30.26], [0.88, 10.48, 43.04], [4.86, 4.72, 41.21], [0.88, 10.48, 39.39], [4.86, 4.72, 37.56], [0.88, 10.48, 35.74], [4.86, 4.72, 33.91], [0.88, 10.48, 32.09], [4.86, 4.72, 30.26], [-3.1, 6.64, 43.04], [0.88, 0.88, 41.21], [-3.1, 6.64, 39.39], [0.88, 0.88, 37.56], [-3.1, 6.64, 35.74], [0.88, 0.88, 33.91], [-3.1, 6.64, 32.09], [0.88, 0.88, 30.26], [-1.11, 8.56, 43.04], [2.87, 2.8, 41.21], [-1.11, 8.56, 39.39], [2.87, 2.8, 37.56], [-1.11, 8.56, 35.74], [2.87, 2.8, 33.91], [-1.11, 8.56, 32.09], [2.87, 2.8, 30.26]], "relaxed_positions_A": [[0.0, 7.6, 7.36], [-1.49, 9.05, 7.36], [0.0, 10.49, 7.36], [-1.49, 6.16, 7.36], [-1.49, 9.15, 9.43], [0.0, 10.59, 9.43], [-1.49, 6.27, 9.43], [0.0, 7.71, 9.43], [0.0, 10.7, 11.51], [-1.49, 6.37, 11.51], [0.0, 7.81, 11.51], [-1.49, 9.25, 11.51], [-1.49, 6.48, 13.58], [0.0, 7.92, 13.58], [-1.49, 9.36, 13.58], [0.0, 10.8, 13.58], [0.0, 8.02, 15.65], [-1.49, 9.46, 15.65], [0.0, 10.9, 15.65], [-1.49, 6.58, 15.65], [-1.49, 9.57, 17.72], [0.0, 11.01, 17.72], [-1.49, 6.68, 17.72], [0.0, 8.13, 17.72], [0.0, 11.11, 19.8], [-1.49, 6.79, 19.8], [0.0, 8.23, 19.8], [-1.49, 9.67, 19.8], [-1.49, 6.89, 21.87], [0.0, 8.34, 21.87], [-1.49, 9.78, 21.87], [0.0, 11.22, 21.87], [0.0, 8.44, 23.93], [-1.49, 9.88, 23.93], [0.0, 11.33, 23.93], [-1.49, 7.0, 23.94], [-1.49, 9.97, 25.99], [0.0, 11.42, 26.02], [-1.5, 7.11, 26.01], [-0.0, 8.55, 25.99], [-2.99, 5.84, 27.98], [-1.48, 7.23, 28.1], [-2.98, 8.7, 28.14], [-1.48, 10.11, 28.09], [-2.99, 7.6, 7.36], [1.49, 3.28, 7.36], [2.99, 4.72, 7.36], [-4.48, 6.16, 7.36], [1.49, 3.38, 9.43], [2.99, 4.83, 9.43], [-4.48, 6.27, 9.43], [-2.99, 7.71, 9.43], [2.99, 4.93, 11.51], [-4.48, 6.37, 11.51], [-2.99, 7.81, 11.51], [1.49, 3.49, 11.51], [-4.48, 6.48, 13.58], [-2.99, 7.92, 13.58], [1.49, 3.59, 13.58], [2.99, 5.03, 13.58], [-2.99, 8.02, 15.65], [1.49, 3.7, 15.65], [2.99, 5.14, 15.65], [-4.48, 6.58, 15.65], [1.49, 3.8, 17.72], [2.99, 5.24, 17.72], [-4.48, 6.68, 17.72], [-2.99, 8.13, 17.72], [2.99, 5.35, 19.8], [-4.48, 6.79, 19.8], [-2.99, 8.23, 19.8], [1.49, 3.91, 19.8], [-4.48, 6.89, 21.87], [-2.99, 8.34, 21.87], [1.49, 4.01, 21.87], [2.99, 5.45, 21.87], [-2.99, 8.44, 23.94], [1.49, 4.12, 23.93], [2.98, 5.56, 23.92], [-4.48, 7.0, 23.95], [1.49, 4.21, 25.99], [2.98, 5.65, 25.98], [-4.48, 7.11, 26.01], [-2.99, 8.55, 26.01], [-0.01, 0.01, 28.02], [1.47, 1.46, 28.11], [0.03, 2.91, 28.04], [1.47, 4.35, 28.1], [2.99, 7.6, 7.36], [1.49, 9.05, 7.36], [-2.99, 4.72, 7.36], [1.49, 6.16, 7.36], [1.49, 9.15, 9.43], [-2.99, 4.83, 9.43], [1.49, 6.27, 9.43], [2.99, 7.71, 9.43], [-2.99, 4.93, 11.51], [1.49, 6.37, 11.51], [2.99, 7.81, 11.51], [1.49, 9.25, 11.51], [1.49, 6.48, 13.58], [2.99, 7.92, 13.58], [1.49, 9.36, 13.58], [-2.99, 5.03, 13.58], [2.99, 8.02, 15.65], [1.49, 9.46, 15.65], [-2.99, 5.14, 15.65], [1.49, 6.58, 15.65], [1.49, 9.57, 17.72], [-2.99, 5.24, 17.72], [1.49, 6.68, 17.72], [2.99, 8.13, 17.72], [-2.99, 5.35, 19.8], [1.49, 6.79, 19.8], [2.99, 8.23, 19.8], [1.49, 9.67, 19.8], [1.49, 6.89, 21.87], [2.99, 8.34, 21.87], [1.49, 9.78, 21.87], [-2.99, 5.45, 21.87], [2.98, 8.44, 23.93], [1.49, 9.88, 23.93], [-2.99, 5.56, 23.93], [1.49, 7.0, 23.93], [1.5, 9.97, 26.01], [-2.99, 5.66, 25.99], [1.5, 7.1, 26.01], [2.98, 8.54, 26.01], [0.0, 5.8, 28.0], [1.5, 7.23, 28.08], [-0.01, 8.68, 28.06], [-4.45, 4.33, 28.12], [0.0, 1.84, 7.36], [-1.49, 3.28, 7.36], [0.0, 4.72, 7.36], [4.48, 6.16, 7.36], [-1.49, 3.38, 9.43], [0.0, 4.83, 9.43], [4.48, 6.27, 9.43], [0.0, 1.94, 9.43], [0.0, 4.93, 11.51], [4.48, 6.37, 11.51], [0.0, 2.05, 11.51], [-1.49, 3.49, 11.51], [4.48, 6.48, 13.58], [0.0, 2.15, 13.58], [-1.49, 3.59, 13.58], [0.0, 5.03, 13.58], [0.0, 2.26, 15.65], [-1.49, 3.7, 15.65], [0.0, 5.14, 15.65], [4.48, 6.58, 15.65], [-1.49, 3.8, 17.72], [0.0, 5.24, 17.72], [4.48, 6.68, 17.72], [0.0, 2.36, 17.72], [0.0, 5.35, 19.8], [4.48, 6.79, 19.8], [0.0, 2.47, 19.8], [-1.49, 3.91, 19.8], [4.48, 6.89, 21.87], [0.0, 2.57, 21.87], [-1.49, 4.01, 21.87], [0.0, 5.45, 21.87], [-0.0, 2.68, 23.93], [-1.49, 4.12, 23.93], [-0.0, 5.56, 23.93], [4.48, 7.0, 23.93], [-1.5, 4.21, 26.01], [-0.01, 5.66, 26.01], [4.47, 7.1, 26.01], [0.0, 2.78, 26.0], [2.98, 5.78, 27.97], [4.47, 7.23, 28.06], [-2.99, 2.9, 28.07], [-1.51, 4.32, 28.11], [2.91, 8.72, 42.94], [0.92, 8.72, 41.11], [2.91, 8.72, 39.28], [0.92, 8.72, 37.46], [2.91, 8.72, 35.63], [0.93, 8.73, 33.8], [2.89, 8.73, 32.07], [1.1, 8.73, 30.19], [-1.07, 4.88, 42.94], [-3.06, 4.88, 41.11], [-1.07, 4.88, 39.28], [-3.06, 4.88, 37.46], [-1.07, 4.88, 35.63], [-3.09, 4.84, 33.83], [-1.05, 4.88, 31.88], [-3.07, 4.77, 30.21], [0.92, 6.8, 42.94], [-1.07, 6.8, 41.11], [0.92, 6.8, 39.28], [-1.07, 6.8, 37.46], [0.92, 6.8, 35.63], [-1.02, 6.78, 33.82], [0.88, 6.76, 31.82], [-1.31, 6.92, 30.06], [4.9, 6.8, 42.94], [2.91, 6.8, 41.11], [4.9, 6.8, 39.28], [2.91, 6.8, 37.46], [4.9, 6.8, 35.63], [2.91, 6.85, 33.83], [4.92, 6.81, 31.82], [2.89, 6.89, 30.22], [0.92, 2.96, 42.94], [-1.07, 2.96, 41.11], [0.92, 2.96, 39.28], [-1.07, 2.96, 37.46], [0.92, 2.96, 35.63], [-1.15, 2.94, 33.83], [0.89, 2.96, 32.2], [-1.28, 3.0, 30.13], [2.91, 4.88, 42.94], [0.92, 4.88, 41.11], [2.91, 4.88, 39.28], [0.92, 4.88, 37.46], [2.91, 4.88, 35.63], [0.88, 4.97, 33.84], [2.91, 4.95, 32.13], [1.19, 4.57, 30.1], [0.92, 10.65, 42.94], [4.9, 4.88, 41.11], [0.92, 10.65, 39.28], [4.9, 4.88, 37.46], [0.92, 10.65, 35.63], [4.96, 4.91, 33.81], [0.86, 10.69, 31.79], [4.56, 4.65, 30.05], [-3.06, 6.8, 42.94], [0.92, 1.04, 41.11], [-3.06, 6.8, 39.28], [0.92, 1.04, 37.46], [-3.06, 6.8, 35.63], [0.87, 0.94, 33.82], [-3.07, 6.72, 32.1], [1.17, 1.41, 30.07], [-1.07, 8.72, 42.94], [2.91, 2.96, 41.11], [-1.07, 8.72, 39.28], [2.91, 2.96, 37.46], [-1.07, 8.72, 35.63], [2.96, 2.95, 33.85], [-1.01, 8.72, 32.04], [2.91, 2.95, 30.68]], "largest_force_eV_per_A": 0.277}, "notes_on_the_results": {"warnings": ["The Fermi level has reached r²SCAN's own conduction band, whose carriers hold it back, so the barriers are less sure. The edges are read just behind the relaxed atoms.", "Relaxation hadn't settled in the joined cell (0.28 eV/Å)."]}, "run_times": ["structure search with the learned potential PET-MAD and D3 (248 atoms): 154 s on 16 vCPUs (AMD EPYC).", "r²SCAN+rVV10 potentials and edges of a bulk crystal in our DFT code (4 atoms): 5 s on 16 vCPUs (AMD EPYC).", "HSE06 band edges of a bulk crystal in our DFT code (4 atoms): 26 s on 16 vCPUs (Intel Xeon).", "r²SCAN+rVV10 relaxation of a slab in our DFT code, 9 runs (72 to 248 atoms): 75 to 4,781 s each on 16 vCPUs (AMD EPYC).", "r²SCAN+rVV10 single point of a slab in our DFT code, 5 runs (72 to 248 atoms): 33 to 1,884 s each on 16 vCPUs (AMD EPYC)."]}